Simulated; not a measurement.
{"formula": "VMn4Co10Ga5", "space_group": "R-3m", "property": "Bader charges", "method": {"name": "r²SCAN, with Bader's analysis of the density", "program": "our DFT code", "known_error": "In our tests on over 100 crystals, our DFT code's and VASP's mean charges of an element differed by 0.01 e in the median, and by about 0.3 e at most, in perchlorates, where our DFT code's match a calculation with all the electrons."}, "notes": ["Sites are numbered by element in the order of the structure's list, and are given only where an element's atoms differ by 0.05 e or more.", "A Bader charge is not an oxidation state: in a salt it's usually smaller, and in an alloy it also counts how the atoms share the space.", "Our own script averages the atoms' charges, and gives any maximum of the density on a bond between two like atoms of a non-metal or metalloid to those atoms.", "Electrons between the atoms, as in an electride, count as an atom's unless the density has a maximum there.", "The remaining notes are on the crystal's structure and ground state.", "r²SCAN can give a metal moments that are too large, or that the real one lacks, and can choose the wrong order."], "caution": "The crystal's structure or ground state is in some doubt; see the notes after the results.", "values": {"mean_charges_e": {"V": 1.02, "Mn": 0.54, "Co": -0.4, "Ga": 0.17}, "charges_of_unlike_sites_e": {"Co1": -0.42, "Co2": -0.35, "Co3": -0.39, "Co4": -0.49, "Co5": -0.36, "Ga1": 0.17, "Ga2": 0.21, "Ga3": 0.13}, "mean_basin_volumes_Å3": {"V": 9.4, "Mn": 10.5, "Co": 12.2, "Ga": 11.8}}, "structure": {"cell": {"a": 4.038, "c": 49.437}, "sites": [["V", "3a", 0, 0, 0], ["Mn", "6c", 0, 0, 0.2012], ["Mn", "6c", 0, 0, 0.4002], ["Co", "6c", 0, 0, 0.0487], ["Co", "6c", 0, 0, 0.151], ["Co", "6c", 0, 0, 0.2499], ["Co", "6c", 0, 0, 0.3487], ["Co", "6c", 0, 0, 0.4503], ["Ga", "3b", 0, 0, 0.5], ["Ga", "6c", 0, 0, 0.0997], ["Ga", "6c", 0, 0, 0.2992]], "relaxed_in": "r²SCAN", "starting_structure": "a guess, made by putting other elements into another crystal's structure, and relaxing or resizing it with learned potentials"}, "ground_state": {"method": "r²SCAN", "program": "our DFT code", "energy_above_hull_meV_per_atom": 0, "magnetic_order": "antiferromagnetic", "kind_of_order_is_decided_in_this_method": false}, "notes_on_the_results": {"notes": ["The remaining notes are on the crystal's structure and ground state.", "The magnetic order is undecided, since the lowest states are too close to rank with confidence."]}, "run_times": {"this_property": ["Our DFT code, r²SCAN single point with Bader charges (20 atoms, 1,250 k-points, spin-polarised): 11 min on 16 vCPUs (Intel Xeon)."]}}